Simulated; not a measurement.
{"series": "Reactions of Rh(hfac)(CO) in the gas: oxidative addition", "what_changes": "the other molecule", "about": "These values are gathered from the members' own records, and the series may have further members that aren't given here. A pair of members is compared in the methods that have both. The methods disagree on it if two put it in opposite orders, each by more than any stated margin, and it's otherwise too close to tell if one is within that margin. Signs are counted likewise. A percentage is null where the mean size is within the margin. Agreement between methods doesn't show that they're right.", "quantities": [{"quantity": "the reaction's enthalpy at 298 K, in kJ/mol", "methods_and_checks": ["Single points in def2-TZVPD in PySCF, on ωB97X-D3(BJ) structures (or in a few cases ωB97X-V's) that the learned potential OrbMol-v2 proposed, with harmonic thermal terms. Each is one reaction of free molecules in the gas, which was listed by rule, and the pair may react faster in another way. Against measurements on small molecules, ωB97M-V missed three of our five marks. Its reaction enthalpies are off by 7 kJ/mol on average (8%) in 27 cases with no transition metal, which passed, and by 20 (24%) in 14 with one, which missed. Its 16 rates of abstraction are off threefold on average, which passed. Its 12 other rates are off twentyfold, and their changes between like cases by 106%, which missed. The worst are its only two of transition metals: Ti(NMe2)4 with NH3 is ten million times too slow, for no known reason, and Fe(CO)4 with H2, which changes spin, 20,000 times too fast. Its 20 activation energies are off by 7 kJ/mol (42%), which missed. In that order CCSD(T), which lacks that Ti case, is off by 6%, 16%, elevenfold, eightfold and 21%. Four more cases have no calculated rate. Nearly all the rates are of silanes and germanes, and none is of Mo, W, Ru, Rh or Ir, nor of an exchange between centres, a silylation, an addition to an oxo or a transfer of O."], "members": [{"member": "Rh(hfac)(CO) + CH3CH2I → Rh(C2H5)(hfac)I(CO) (hfac is hexafluoroacetylacetonate, C5HO2F6)", "note": "Its own record has doubts.", "ωB97M-V": -154.7, "PW6B95-D3(BJ)": -157.8, "PBE0-D3(BJ)": -165.8, "r²SCAN-D4": -194.7}, {"member": "Rh(hfac)(CO) + CH3OH → RhH(CH3O)(hfac)(CO) (hfac is hexafluoroacetylacetonate, C5HO2F6)", "note": "Its own record has doubts.", "ωB97M-V": -25.7, "PW6B95-D3(BJ)": -20.7, "PBE0-D3(BJ)": -28.1, "r²SCAN-D4": -65.9}, {"member": "Rh(hfac)(CO) + CH4 → RhH(hfac)(CH3)(CO) (hfac is hexafluoroacetylacetonate, C5HO2F6)", "note": "Its own record has doubts.", "ωB97M-V": -32.2, "PW6B95-D3(BJ)": -25.5, "PBE0-D3(BJ)": -41.2, "r²SCAN-D4": -64.2}, {"member": "Rh(hfac)(CO) + H2O → RhH(hfac)(OH)(CO) (hfac is hexafluoroacetylacetonate, C5HO2F6)", "note": "Its own record has doubts.", "ωB97M-V": -21.4, "PW6B95-D3(BJ)": -15.2, "PBE0-D3(BJ)": -23.2, "r²SCAN-D4": -58.2}, {"member": "Rh(hfac)(CO) + HCl → RhH(hfac)Cl(CO) (hfac is hexafluoroacetylacetonate, C5HO2F6)", "note": "Its own record has doubts.", "ωB97M-V": -106.3, "PW6B95-D3(BJ)": -102.1, "PBE0-D3(BJ)": -112.2, "r²SCAN-D4": -137.3}, {"member": "Rh(hfac)(CO) + HI → RhH(hfac)I(CO) (hfac is hexafluoroacetylacetonate, C5HO2F6)", "note": "Its own record has doubts.", "ωB97M-V": -144.2, "PW6B95-D3(BJ)": -145.0, "PBE0-D3(BJ)": -156.6, "r²SCAN-D4": -177.8}, {"member": "Rh(hfac)(CO) + N2H4 → Rh(hfac)(NH2)2(CO) (hfac is hexafluoroacetylacetonate, C5HO2F6)", "note": "Its own record has doubts.", "ωB97M-V": -111.5, "PW6B95-D3(BJ)": -110.7, "PBE0-D3(BJ)": -117.0, "r²SCAN-D4": -169.0}, {"member": "Rh(hfac)(CO) + NH3 → RhH(hfac)(NH2)(CO) (hfac is hexafluoroacetylacetonate, C5HO2F6)", "note": "Its own record has doubts.", "ωB97M-V": -31.4, "PW6B95-D3(BJ)": -26.3, "PBE0-D3(BJ)": -38.6, "r²SCAN-D4": -70.7}, {"member": "Rh(hfac)(CO) + Si2H6 → Rh(SiH3)2(hfac)(CO) (hfac is hexafluoroacetylacetonate, C5HO2F6)", "note": "Its own record has doubts.", "ωB97M-V": -202.3, "PW6B95-D3(BJ)": -199.3, "PBE0-D3(BJ)": -208.2, "r²SCAN-D4": -228.7}, {"member": "Rh(hfac)(CO) + SiH2Cl2 → Rh(SiH2Cl)(hfac)Cl(CO) (hfac is hexafluoroacetylacetonate, C5HO2F6)", "note": "Its own record has doubts.", "ωB97M-V": -104.7, "PW6B95-D3(BJ)": -106.2, "PBE0-D3(BJ)": -113.2, "r²SCAN-D4": -130.0}, {"member": "Rh(hfac)(CO) + SiH2Cl2 → RhH(SiHCl2)(hfac)(CO) (hfac is hexafluoroacetylacetonate, C5HO2F6)", "note": "Its own record has doubts.", "ωB97M-V": -173.7, "PW6B95-D3(BJ)": -169.0, "PBE0-D3(BJ)": -183.8, "r²SCAN-D4": -202.0}, {"member": "Rh(hfac)(CO) + SiH4 → RhH(SiH3)(hfac)(CO) (hfac is hexafluoroacetylacetonate, C5HO2F6)", "note": "Its own record has doubts.", "ωB97M-V": -157.8, "PW6B95-D3(BJ)": -155.4, "PBE0-D3(BJ)": -170.6, "r²SCAN-D4": -186.5}], "agreement": {"margin": 4.0, "all methods": {"on_each_member's_sign": {"agree": 12, "disagree": 0}, "on_each_pair's_order": {"agree": 61, "disagree": 2, "too_close_to_tell": 3}}, "PW6B95-D3(BJ) against ωB97M-V": {"on_each_member's_sign": {"agree": 12, "disagree": 0}, "on_each_pair's_order": {"agree": 63, "disagree": 0, "too_close_to_tell": 3}, "mean_difference": 2.72, "mean_absolute_difference_as_percent_of_the_mean_size": 3.4, "mean_absolute_difference_in_changes_between_members_as_percent_of_their_mean_size": 5.0}, "PBE0-D3(BJ) against ωB97M-V": {"on_each_member's_sign": {"agree": 12, "disagree": 0}, "on_each_pair's_order": {"agree": 62, "disagree": 0, "too_close_to_tell": 4}, "mean_difference": -7.72, "mean_absolute_difference_as_percent_of_the_mean_size": 7.3, "mean_absolute_difference_in_changes_between_members_as_percent_of_their_mean_size": 5.7}, "r²SCAN-D4 against ωB97M-V": {"on_each_member's_sign": {"agree": 12, "disagree": 0}, "on_each_pair's_order": {"agree": 62, "disagree": 0, "too_close_to_tell": 4}, "mean_difference": -34.9, "mean_absolute_difference_as_percent_of_the_mean_size": 33.1, "mean_absolute_difference_in_changes_between_members_as_percent_of_their_mean_size": 12.8}}}, {"quantity": "the enthalpy of the fastest path's highest saddle over the free reactants at 298 K, in kJ/mol", "methods_and_checks": ["Single points in def2-TZVPD in PySCF, on ωB97X-D3(BJ) structures (or in a few cases ωB97X-V's) that the learned potential OrbMol-v2 proposed, with harmonic thermal terms. Each is one reaction of free molecules in the gas, which was listed by rule, and the pair may react faster in another way. Against measurements on small molecules, ωB97M-V missed three of our five marks. Its reaction enthalpies are off by 7 kJ/mol on average (8%) in 27 cases with no transition metal, which passed, and by 20 (24%) in 14 with one, which missed. Its 16 rates of abstraction are off threefold on average, which passed. Its 12 other rates are off twentyfold, and their changes between like cases by 106%, which missed. The worst are its only two of transition metals: Ti(NMe2)4 with NH3 is ten million times too slow, for no known reason, and Fe(CO)4 with H2, which changes spin, 20,000 times too fast. Its 20 activation energies are off by 7 kJ/mol (42%), which missed. In that order CCSD(T), which lacks that Ti case, is off by 6%, 16%, elevenfold, eightfold and 21%. Four more cases have no calculated rate. Nearly all the rates are of silanes and germanes, and none is of Mo, W, Ru, Rh or Ir, nor of an exchange between centres, a silylation, an addition to an oxo or a transfer of O."], "members": [{"member": "Rh(hfac)(CO) + CH3CH2I → Rh(C2H5)(hfac)I(CO) (hfac is hexafluoroacetylacetonate, C5HO2F6)", "note": "Its own record has doubts.", "ωB97M-V": -37.0, "PW6B95-D3(BJ)": -47.9, "PBE0-D3(BJ)": -52.0, "r²SCAN-D4": -72.4}, {"member": "Rh(hfac)(CO) + CH3OH → RhH(CH3O)(hfac)(CO) (hfac is hexafluoroacetylacetonate, C5HO2F6)", "note": "Its own record has doubts.", "ωB97M-V": 14.5, "PW6B95-D3(BJ)": 14.9, "PBE0-D3(BJ)": 6.7, "r²SCAN-D4": -29.8}, {"member": "Rh(hfac)(CO) + CH4 → RhH(hfac)(CH3)(CO) (hfac is hexafluoroacetylacetonate, C5HO2F6)", "note": "Its own record has doubts.", "ωB97M-V": -23.6, "PW6B95-D3(BJ)": -18.1, "PBE0-D3(BJ)": -34.0, "r²SCAN-D4": -52.5}, {"member": "Rh(hfac)(CO) + H2O → RhH(hfac)(OH)(CO) (hfac is hexafluoroacetylacetonate, C5HO2F6)", "note": "Its own record has doubts.", "ωB97M-V": 18.1, "PW6B95-D3(BJ)": 19.4, "PBE0-D3(BJ)": 10.5, "r²SCAN-D4": -22.8}, {"member": "Rh(hfac)(CO) + HCl → RhH(hfac)Cl(CO) (hfac is hexafluoroacetylacetonate, C5HO2F6)", "note": "Its own record has doubts.", "ωB97M-V": -67.8, "PW6B95-D3(BJ)": -69.5, "PBE0-D3(BJ)": -75.5, "r²SCAN-D4": -88.9}, {"member": "Rh(hfac)(CO) + N2H4 → Rh(hfac)(NH2)2(CO) (hfac is hexafluoroacetylacetonate, C5HO2F6)", "note": "Its own record has doubts.", "ωB97M-V": 35.5, "PW6B95-D3(BJ)": 24.3, "PBE0-D3(BJ)": 19.8, "r²SCAN-D4": -29.8}, {"member": "Rh(hfac)(CO) + NH3 → RhH(hfac)(NH2)(CO) (hfac is hexafluoroacetylacetonate, C5HO2F6)", "note": "Its own record has doubts.", "ωB97M-V": -1.5, "PW6B95-D3(BJ)": 0.4, "PBE0-D3(BJ)": -12.3, "r²SCAN-D4": -40.0}], "agreement": {"margin": 4.0, "all methods": {"on_each_member's_sign": {"agree": 3, "disagree": 3, "too_close_to_tell": 1}, "on_each_pair's_order": {"agree": 18, "disagree": 1, "too_close_to_tell": 2}}, "PW6B95-D3(BJ) against ωB97M-V": {"on_each_member's_sign": {"agree": 6, "disagree": 0, "too_close_to_tell": 1}, "on_each_pair's_order": {"agree": 20, "disagree": 0, "too_close_to_tell": 1}, "mean_difference": -2.1, "mean_absolute_difference_as_percent_of_the_mean_size": 16.6, "mean_absolute_difference_in_changes_between_members_as_percent_of_their_mean_size": 17.2}, "PBE0-D3(BJ) against ωB97M-V": {"on_each_member's_sign": {"agree": 6, "disagree": 0, "too_close_to_tell": 1}, "on_each_pair's_order": {"agree": 20, "disagree": 0, "too_close_to_tell": 1}, "mean_difference": -10.7, "mean_absolute_difference_as_percent_of_the_mean_size": 37.9, "mean_absolute_difference_in_changes_between_members_as_percent_of_their_mean_size": 9.1}, "r²SCAN-D4 against ωB97M-V": {"on_each_member's_sign": {"agree": 3, "disagree": 3, "too_close_to_tell": 1}, "on_each_pair's_order": {"agree": 18, "disagree": 1, "too_close_to_tell": 2}, "mean_difference": -39.2, "mean_absolute_difference_as_percent_of_the_mean_size": 138.6, "mean_absolute_difference_in_changes_between_members_as_percent_of_their_mean_size": 36.9}}}]}